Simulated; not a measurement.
{"series": "The size of Sn on a site of Si in crystals with a gap, at the charge -2", "what_changes": "the host", "about": "These values are gathered from the members' own records, and the series may have further members that aren't given here. A pair of members is compared in the methods that have both. The methods disagree on it if two put it in opposite orders, each by more than any stated margin, and it's otherwise too close to tell if one is within that margin. Signs are counted likewise. A percentage is null where the mean size is within the margin. Agreement between methods doesn't show that they're right.", "quantities": [{"quantity": "the relaxation volume with the Fermi level tied to the valence band's edge, in Å³", "methods_and_checks": ["Plane-wave PAW DFT, from supercells' stresses, with each method on its own lattice. Against measurements, and as a share of their mean size, HSE06 missed the volumes of 12 dopants in Si, Ge, GaAs and diamond by 20% on average, the pressure shifts of 16 levels in Si, Ge, GaAs and InP by 19%, and the traceless dipoles of 6 defects in Si and diamond by 26%, with every clear sign right. Most of those levels' shifts are largely the band's own. No other host was checked, and so no oxide or nitride."], "members": [{"member": "orthorhombic Si2N2O", "note": "The search had doubts of its own about this state, such as a rearranged host or a poor fit to a point charge.", "HSE06": 17.1, "DD-r²SCAN": 17.6, "r²SCAN": 19.8}, {"member": "β-Si3N4", "HSE06": 10.1, "DD-r²SCAN": 10.0, "r²SCAN": 10.4}], "agreement": {"margin": 0.7, "all methods": {"on_each_member's_sign": {"agree": 2, "disagree": 0}, "on_each_pair's_order": {"agree": 1, "disagree": 0}}, "DD-r²SCAN against HSE06": {"on_each_member's_sign": {"agree": 2, "disagree": 0}, "on_each_pair's_order": {"agree": 1, "disagree": 0}, "mean_difference": 0.2, "mean_absolute_difference_as_percent_of_the_mean_size": 2.2, "mean_absolute_difference_in_changes_between_members_as_percent_of_their_mean_size": 8.6}, "r²SCAN against HSE06": {"on_each_member's_sign": {"agree": 2, "disagree": 0}, "on_each_pair's_order": {"agree": 1, "disagree": 0}, "mean_difference": 1.5, "mean_absolute_difference_as_percent_of_the_mean_size": 11.0, "mean_absolute_difference_in_changes_between_members_as_percent_of_their_mean_size": 34.3}}}]}